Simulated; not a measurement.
{"series": "Core-level shifts of Be in zinc-blende InP", "what_changes": "its site, its partner and the charge", "about": "These values are gathered from the members' own records, and the series may have further members that aren't given here. A pair of members is compared in the methods that have both. The methods disagree on it if two put it in opposite orders, each by more than any stated margin, and it's otherwise too close to tell if one is within that margin. Signs are counted likewise. A percentage is null where the mean size is within the margin. Agreement between methods doesn't show that they're right.", "quantities": [{"quantity": "its Be 1s shift, against the line of Be_In(-1) in the same crystal, in eV", "methods_and_checks": ["Each is a ΔSCF shift in VASP, with a whole core hole, on r²SCAN's structure in a cell of 216 sites, and is positive for a higher binding energy. A small v is a vacancy. This method missed its lab check: r²SCAN's shifts of hosts' atoms were a mean 56% off those measured for the same bonds at surfaces, at interfaces and in films, mostly too large at charged defects and too small at neutral ones, and its shifts of guests were 89% off. That of Si–H in silicon had the wrong sign, and no metal's line was checked. For Be 1s, r²SCAN's initial-state shifts are rough, and so are its screening parts. The whole shifts aren't affected. With one k-point, atoms that should be alike beside a deep defect in silicon can differ in their places and shifts, and the most shifted of them is the one given. This host's narrow gap probably gives it the same error."], "members": [{"member": "Be_In–H_i(0)", "note": "The Be has 3 P at 2.15 Å.", "r²SCAN": 0.65, "HSE06": 0.7, "PBEsol": 0.59}, {"member": "Be_In–Mg_In(0)", "note": "The Be has 4 P at 2.16 to 2.21 Å.", "r²SCAN": 0.08, "HSE06": 0.09, "PBEsol": 0.04}, {"member": "Be_In–O_P(+2)", "note": "The Be has 1 O at 1.50 Å and 2 P at 2.14 Å.", "r²SCAN": 0.93, "HSE06": 0.91, "PBEsol": 0.85}, {"member": "Be_In–O_P(0)", "note": "The Be has 3 P at 2.14 Å.", "r²SCAN": 0.56, "HSE06": 0.61, "PBEsol": 0.51}, {"member": "Be_In–P_In(+1)", "note": "The Be has 4 P at 2.19 to 2.49 Å.", "r²SCAN": 0.73, "HSE06": 0.76, "PBEsol": 0.69}, {"member": "Be_In–P_In(-1)", "note": "The Be has 4 P at 2.22 Å.", "r²SCAN": -0.2, "HSE06": -0.2, "PBEsol": -0.18}, {"member": "Be_In–S_P(0)", "note": "The Be has 3 P at 2.22 Å and 1 S at 2.36 Å.", "r²SCAN": 0.77, "HSE06": 0.79, "PBEsol": 0.71}, {"member": "Be_In–Se_P(0)", "note": "The Be has 3 P at 2.21 Å and 1 Se at 2.47 Å.", "r²SCAN": 0.65, "HSE06": 0.67, "PBEsol": 0.6}, {"member": "Be_In–Si_In(0)", "note": "The Be has 4 P at 2.22 to 2.37 Å.", "r²SCAN": 0.42, "HSE06": 0.44, "PBEsol": 0.4}, {"member": "Be_In–Sn_In(0)", "note": "The Be has 4 P at 2.23 to 2.30 Å.", "r²SCAN": 0.32, "HSE06": 0.33, "PBEsol": 0.3}, {"member": "Be_In–v_P(+2)", "note": "The Be has 3 P at 2.14 Å.", "r²SCAN": 0.99, "HSE06": 1.05, "PBEsol": 0.94}, {"member": "Be_In–v_P(0)", "note": "The Be has 3 P at 2.14 Å.", "r²SCAN": 0.58, "HSE06": 0.62, "PBEsol": 0.53}], "agreement": {"margin": 0.1, "all methods": {"on_each_member's_sign": {"agree": 11, "disagree": 0, "too_close_to_tell": 1}, "on_each_pair's_order": {"agree": 54, "disagree": 0, "too_close_to_tell": 12}}, "HSE06 against r²SCAN": {"on_each_member's_sign": {"agree": 11, "disagree": 0, "too_close_to_tell": 1}, "on_each_pair's_order": {"agree": 54, "disagree": 0, "too_close_to_tell": 12}, "mean_difference": 0.0242, "mean_absolute_difference_as_percent_of_the_mean_size": 4.8, "mean_absolute_difference_in_changes_between_members_as_percent_of_their_mean_size": 6.9}, "PBEsol against r²SCAN": {"on_each_member's_sign": {"agree": 11, "disagree": 0, "too_close_to_tell": 1}, "on_each_pair's_order": {"agree": 55, "disagree": 0, "too_close_to_tell": 11}, "mean_difference": -0.0417, "mean_absolute_difference_as_percent_of_the_mean_size": 7.8, "mean_absolute_difference_in_changes_between_members_as_percent_of_their_mean_size": 7.1}}}]}